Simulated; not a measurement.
{"formula": "Fr2UTe3O12", "space_group": "R-3m", "property": "Bader charges", "method": {"name": "r²SCAN, with Bader's analysis of the density", "program": "our DFT code", "known_error": "In our tests on over 100 crystals, our DFT code's and VASP's mean charges of an element differed by 0.01 e in the median, and by about 0.3 e at most, in perchlorates, where our DFT code's match a calculation with all the electrons."}, "notes": ["A Bader charge is not an oxidation state: in a salt it's usually smaller, and in an alloy it also counts how the atoms share the space.", "Our own script averages the atoms' charges, and gives any maximum of the density on a bond between two like atoms of a non-metal or metalloid to those atoms.", "Electrons between the atoms, as in an electride, count as an atom's unless the density has a maximum there.", "The values leave out spin–orbit coupling.", "The remaining notes are on the crystal's structure and ground state.", "Nearly all the compounds of Fr from which the hull is built are copies of like elements' compounds, so a missing competing phase is likelier than usual.", "A partly filled 5f shell has several states in r²SCAN, and a calculation can end in one that is up to 0.1 eV per atom above the lowest, with another gap and another ranking of the magnetic orders.", "The ground state's moments on uranium are the spins alone, without the orbital moments that spin–orbit coupling brings. The real moments on uranium, and their order, may be quite different, or they may vanish.", "r²SCAN can give a metal moments that are too large, or that the real one lacks, and can choose the wrong order."], "caution": "The crystal's structure or ground state is in some doubt; see the notes after the results.", "values": {"mean_charges_e": {"Fr": 0.92, "U": 2.84, "Te": 3.33, "O": -1.22}, "mean_basin_volumes_Å3": {"Fr": 39.8, "U": 15.6, "Te": 9.1, "O": 14.7}}, "structure": {"cell": {"a": 7.379, "c": 19.05}, "sites": [["Fr", "6c", 0, 0, 0.3789], ["U", "3a", 0, 0, 0], ["Te", "9d", 0.5, 0, 0.5], ["O", "18h", 0.1291, 0.8709, 0.1843], ["O", "18h", 0.1349, 0.8651, 0.9327]], "relaxed_in": "r²SCAN", "starting_structure": "a guess, made by putting other elements into another crystal's structure, with its cell estimated from like compounds, by learned potentials and a fit to DFT's volumes"}, "ground_state": {"method": "r²SCAN", "program": "our DFT code", "energy_above_hull_meV_per_atom": 0, "magnetic_order": "antiferromagnetic", "kind_of_order_is_decided_in_this_method": false}, "notes_on_the_results": {"notes": ["The remaining notes are on the crystal's structure and ground state.", "The magnetic order is undecided, since the lowest states are too close to rank with confidence.", "The ground state's Fermi level lies about 0.7 eV above a gap of about 1.7 eV, with 4 electrons between them for every 36 atoms. r²SCAN puts the filled 5f levels of uranium too high and the empty ones too low, which can close a gap. Such salts are usually insulators, so the real crystal may well have a gap."]}, "run_times": {"this_property": ["Our DFT code, r²SCAN single point with Bader charges (36 atoms, 200 k-points, spin-polarised): 54 s on 16 vCPUs (AMD EPYC)."]}}